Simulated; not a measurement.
{"title": "Diffusion of Ru through NiSi₂, as an interstitial", "series": ["Guests in NiSi₂, between the sites", "Ru in silicides, between the sites"], "method": "Plane-wave PAW DFT in our DFT code, in a neutral periodic cell of the ideal crystal, of fixed size, at 0 K, with no zero-point energy or spin–orbit coupling. The learned potentials PET-MAD-S 1.6 and PET-OMat-S 1.0 proposed starting structures, and give none of the values. r²SCAN relaxed them with quicker settings: a 2×2×2 k-mesh, a smearing of 0.2 eV, coarser grids, larger cores for a host's late metals, and plane waves that fade out around 390 eV. r²SCAN's energies are single points at those structures, on a 5×5×5 mesh (interpolated from a coarser one) with that cutoff at 510 eV and a search for lower electronic and magnetic states, and are extrapolated from a smearing of 0.1 eV to none. PBEsol, RPBE and optB86b-vdW gave single points on the coarse mesh, with spin only where r²SCAN has moments and with those structures stretched to each one's own lattice, and take r²SCAN's correction for the mesh.", "search": "As the barrier was high, each potential led a search of its own. In the one that is kept, the potential found 9 forms and tried 69 paths between them. Over both, r²SCAN made 56 relaxations, screened the saddles that could matter by single points, and made 27 climbing-image elastic bands, from bent starts. No saddle's vibrations were calculated. The search lets the guest push out a host atom that stays near, but adds no other defect to the ideal crystal. This is diffusion through the perfect lattice, while in a real film grain boundaries are often much faster.", "definitions": "The migration barrier is the highest saddle of the lowest path found on which the guest can travel without end, over the defect's lowest form. The highest saddle over the guest's own element is the solution energy plus the barrier. The guest comes from hexagonal close-packed Ru. A relaxation volume is by how much the defect would swell a free crystal, and directions are on the conventional cell's three axes.", "known_errors": "Interstitials' barriers in compounds haven't been checked against measurements. In tests, a final mesh 1.6 times as dense moved 9 barriers by 0.01 eV on average (0.4% of their size, and 0.03 eV at most), and 21 vacancies' formation energies by 0.03 eV on average (1.4% of their size, and 0.13 eV at most). Cells of twice the size moved 14 barriers by 0.09 eV on average (3.0% of their size, and 0.39 eV at most), and 12 vacancies' formation energies by 0.07 eV on average (2.3% of their size, and 0.29 eV at most). VASP in our DFT code's place moved 7 barriers by 0.01 eV on average (0.3% of their size, and 0.02 eV at most), and 4 vacancies' formation energies by 0.01 eV on average (0.3% of their size, and 0.02 eV at most). The search can miss a lower path or form. Of 53 routes that a test searched again, twice as hard and with other potentials, 4 ended with a saddle or a resting form over 0.1 eV lower, and 2 with one that much higher, by up to 23% of the barrier. ", "host": {"name": "NiSi₂", "structure": "fluorite", "space_group": "Fm-3m (225)", "r²SCAN lattice constants, Å": [5.386, 5.386, 5.386], "r²SCAN bulk modulus, GPa": 161, "supercell": "192 sites, at least 15.23 Å from their images", "formation energy, eV per atom": {"r²SCAN": -0.35, "PBEsol": -0.45, "RPBE": -0.31, "optB86b-vdW": -0.33}, "r²SCAN mean Bader charges, e": {"Ni": -0.97, "Si": 0.49}, "r²SCAN chemical potentials, in eV from the pure elements'": {"Ni-rich (where Si vacancies cost nothing)": {"Ni": -0.71, "Si": -0.17}, "Si-rich": {"Ni": -1.05, "Si": 0.0}}}, "values": {"migration barrier, eV": {"r²SCAN": 3.97, "PBEsol": 3.69, "RPBE": 3.42, "optB86b-vdW": 3.5}, "solution energy, eV": {"r²SCAN": 0.19, "PBEsol": 0.14, "RPBE": 0.23, "optB86b-vdW": 0.32}, "highest saddle over the guest's own element, eV": {"r²SCAN": 4.16, "PBEsol": 3.83, "RPBE": 3.65, "optB86b-vdW": 3.82}, "directions": "That barrier is for travel in all three dimensions.", "agreement": "r²SCAN, PBEsol, RPBE and optB86b-vdW put the migration barrier from 3.42 to 3.97 eV, a spread of 14% of r²SCAN's value."}, "rates": {"about": "Each is log₁₀ of a rate in s⁻¹, as ν exp(−E/kT) with that functional's energy. ν is 4.8 THz, the frequency in a sine-shaped well of the limiting hop's r²SCAN height, length and mass. That leaves out the entropy and the number of equivalent hops, which can add two or more decades, and an error of 0.1 eV is 0.75 decades at 400 °C.", "one interstitial's passages over the highest saddle": {"100 °C": {"r²SCAN": -40.9, "PBEsol": -37.1, "RPBE": -33.5, "optB86b-vdW": -34.6}, "400 °C": {"r²SCAN": -17.0, "PBEsol": -14.9, "RPBE": -12.9, "optB86b-vdW": -13.5}, "800 °C": {"r²SCAN": -6.0, "PBEsol": -4.6, "RPBE": -3.4, "optB86b-vdW": -3.8}}}, "the lowest form, in r²SCAN": {"form": "The guest is on a site of Ni, 0.04 Å from its centre. An atom of Ni (2.8 Å from the guest) lies off the sites, 2.29 Å from an atom of Si.", "guest's nearest atoms' distances, Å": {"Si": [2.41, 2.41, 2.41, 2.41, 2.41, 2.41, 2.41, 2.42], "Ni": [2.76]}, "guest's Bader charge, e": -1.36, "guest's Bader volume, Å³": 17.9, "guest's moment, μB": 0.0, "relaxation volume, Å³": 9.8, "atoms around the guest (x y z from it, Å)": "Si 1.38 1.41 1.38; Si -1.38 1.41 1.38; Si 1.38 1.41 -1.38; Si 1.42 -1.33 1.42; Si -1.39 1.41 -1.39; Si 1.43 -1.32 -1.43; Si -1.43 -1.32 1.43; Si -1.44 -1.30 -1.44; Ni -0.09 -2.76 -0.09"}, "the highest saddle, in r²SCAN": {"on a hop in which": "the guest moves 2.31 Å, an atom of Si moves 2.25 Å and an atom of Si moves 1.26 Å", "guest's nearest atoms' distances, Å": {"Si": [2.23, 2.3, 2.31, 2.38], "Ni": [2.47, 2.53, 2.54]}, "guest's Bader charge, e": -1.12, "guest's Bader volume, Å³": 17.5, "guest's moment, μB": 0.0, "relaxation volume, Å³": 16.5, "atoms around the guest (x y z from it, Å)": "Si -1.56 -0.34 1.55; Si 2.12 0.60 0.66; Si -0.67 0.59 -2.13; Si -0.55 -2.26 0.50; Ni 0.88 2.12 -0.91; Ni 0.83 -0.89 2.22; Ni -2.22 -0.90 -0.85; Si 2.03 -2.09 0.61; Si 2.07 0.56 -2.10; Si -0.64 -2.11 -2.08; Si -0.58 3.12 0.56; Ni -2.00 1.89 1.98"}, "path": {"about": "Energies here are r²SCAN's with the quicker settings, over form A, which is the lowest with the final ones. These hops can be repeated without end, and each round advances the guest by 1.9 Å along [1 0 -1] on average.", "forms": {"A": {"energy, eV": 0.0, "form": "The guest is on a site of Ni, 0.04 Å from its centre. An atom of Ni (2.8 Å from the guest) lies off the sites, 2.29 Å from an atom of Si."}, "B": {"energy, eV": 0.53, "form": "The guest lies off the sites, 2.33 Å from the nearest."}, "C": {"energy, eV": 2.71, "form": "The guest is on a site of Si, 0.04 Å from its centre. Empty or shared site: Si (2.7 Å from the guest). An atom of Si (2.4 Å from the guest) lies off the sites, 2.17 Å from an atom of Si. An atom of Si (2.4 Å from the guest) lies off the sites, 2.17 Å from an atom of Si."}}, "hops": [{"from": "B", "to": "C", "in which": "the guest moves 2.31 Å, an atom of Si moves 2.25 Å and an atom of Si moves 1.26 Å", "top, eV": 3.97}, {"from": "C", "to": "B", "in which": "the guest moves 2.31 Å, an atom of Si moves 2.25 Å and an atom of Si moves 1.26 Å", "top, eV": 3.97}]}, "run_times": ["r²SCAN relaxation of the perfect supercell, in our DFT code (192 atoms): 103 s on 16 vCPUs (AMD EPYC).", "r²SCAN single points at the full cutoff, on the fine mesh with a search for lower electronic states, and on the coarse mesh, in our DFT code, 3 runs (192 to 193 atoms): 65 to 70 s each on one H100.", "single points in PBEsol, RPBE, optB86b-vdW, in our DFT code, 2 runs (192 to 193 atoms): 13 to 21 s each on one H100.", "relaxations of a reference crystal or molecule in each functional, in our DFT code, 8 runs (1 to 8 atoms): 6 to 19 s each on 8 vCPUs (AMD EPYC).", "a search for forms and paths with the learned potential PET-MAD-S 1.6, which only proposes structures, 2 runs (193 atoms): 3,076 to 5,149 s each on 16 vCPUs (AMD EPYC, Intel Xeon).", "a stretch of the search for the lowest path, which is many r²SCAN relaxations and elastic bands, in our DFT code, 2 runs (193 atoms): 146 to 1,300 s each on one H100.", "a search for forms and paths with the learned potential PET-OMat-S 1.0, which only proposes structures (193 atoms): 12,114 s on 8 vCPUs (AMD EPYC)."]}